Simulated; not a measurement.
{"formula": "Y6Sn5", "space_group": "Ibam", "property": "orbital make-up of the electronic states", "method": {"name": "r²SCAN, with Löwdin's projections of the states", "program": "our DFT code", "known_error": "In our tests on 61 crystals, our DFT code and VASP agreed within 0.05 eV on a centre and 1 point on a share nine times in ten, but another choice of orbitals often changes a share by 10 to 60% of itself, and typically moves a centre by 0.1 eV, or by 0.3 for an early metal's d and 0.7 for a metal's p."}, "notes": ["Our DFT code projects the states on free atoms' orbitals, made orthogonal by Löwdin's method, and our own script averages over energy, so counts and shares are approximate.", "A shell's centre is the mean energy of the middle 80% of its filled states, over all its element's atoms, and its marks are the means around their 10% and 90% points. Its count includes its share of the bonds, so a formally empty shell has one too.", "Energies are from the Fermi level, and states are counted down to −17 eV. A shell may have gaps between its marks, so its centre is a mean and needn't be a level. Weight in a distant band can pull a mark far out, and the centre too.", "Densities of states are of both spins, and are converged to about 5%, except beside narrow peaks and in dips. Those at the Fermi level are averaged over about 0.1 eV, so beside a steep edge they take in its tail.", "The rest of the states lies in shells that aren't named, such as most elements' outer s, or in no orbital, as between the atoms. Most metals' empty p shells aren't projected on, so their neighbours' counts and shares take in part of that weight.", "The d shell of Y is wide enough to take in part of the neighbours' states, so its weight in the filled states and at the Fermi level can be too high.", "These states are calculated without spin–orbit coupling, which would split Sn 5p."], "structure": {"cell": {"a": 9.331, "b": 20.279, "c": 6.54}, "sites": [["Y", "8g", 0, 0.3039, 0.25], ["Y", "8j", 0.1158, 0.1398, 0], ["Y", "8j", 0.2331, 0.4424, 0], ["Sn", "4a", 0, 0, 0.25], ["Sn", "8j", 0.0957, 0.5764, 0], ["Sn", "8j", 0.1955, 0.7949, 0]], "relaxed_in": "r²SCAN", "starting_structure": "a guess, made by putting other elements into another crystal's structure, and relaxing or resizing it with learned potentials"}, "values": {"filled_shells": {"Y 4d": {"electrons_per_atom": 2.0, "centre_eV": -1.72, "lower_mark_eV": -5.9, "upper_mark_eV": -0.3}, "Sn 5s": {"electrons_per_atom": 1.4, "centre_eV": -7.13, "lower_mark_eV": -8.2, "upper_mark_eV": -5.1}, "Sn 5p": {"electrons_per_atom": 3.1, "centre_eV": -1.81, "lower_mark_eV": -3.6, "upper_mark_eV": -0.6}}, "states_at_the_fermi_level_per_eV_per_atom": 0.58, "mean_states_per_eV_per_atom_in_ranges_from_the_fermi_level": {"−1.5 to 0 eV": 0.85, "−0.3 to 0 eV": 0.65, "0 to 0.3 eV": 0.32, "0 to 1.5 eV": 0.53}, "shares_at_the_fermi_level_percent": {"Y 4d": 65, "Sn 5p": 29, "Sn 5s": 1, "the rest": 4}, "states_at_the_fermi_level_per_eV_per_atom_of_its_element": {"Y 4d": 0.69, "Sn 5s": 0.017, "Sn 5p": 0.37}}, "ground_state": {"method": "r²SCAN", "program": "our DFT code", "energy_above_hull_meV_per_atom": 25, "magnetic_order": "none"}, "notes_on_the_results": {"notes": ["Within 1.5 eV of the Fermi level the density of states, per eV and atom and averaged over about 0.1 eV, is highest (1.18) at −1.45 eV. It stays above half of that from −2.18 to −0.58 eV, which reaches beyond those 1.5 eV. Within 1.5 eV of the Fermi level it is lowest (0.18) at +0.25 eV."]}, "run_times": {"this_property": ["Our DFT code, r²SCAN single point with density of states (22 atoms, 6×6×6 k-mesh, 11×11×11 k-mesh for the density of states): 2.8 min on 16 vCPUs (AMD EPYC)."]}}